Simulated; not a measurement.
{"capacitor": "A film of monoclinic (P2₁/c) HfO₂ (001), 8 cation planes thick, at the polar bulk's lattice, between Ti-ended TiN(111) electrodes", "model": "It's a periodic stack at 0 K, which starts as one domain with abrupt, coherent interfaces, though the search may move their outermost anions. One slab of the electrode joins the film's top to the next image's bottom, which shorts the capacitor. The cell's area is 78.5 Å², each plane has 6 of the film's cations, and the electrodes are strained onto it. Below, the bulk is a crystal that is held at the film's lattice in the plane, and relaxed across it. Unless a change is named, the film starts stoichiometric, with each face ending in half of a plane of O, one for each outermost cation. Its twofold axis lies in the plane, along the polar bulk's long axis, and is listed first. Polarisation is counted from the cubic fluorite's, with every O kept between its two planes of cations.", "method": "Plane-wave PAW DFT in VASP 6.6.1 at 520 eV, with 2 irreducible k-points, Gaussian smearing of 0.15 eV and no spin. For each face the learned potential PET-MAD proposed structures, from a basin-hopping search of the registry and the outermost atoms' places, at one orientation of the electrode. Where it found several low ones, they were ranked by three DFT steps each, in a film of 6 cation planes whose middle was held as in the bulk. The whole stack's atoms and its third cell vector were then relaxed in r²SCAN+rVV10, with PET-MAD proposing the steps. Every other method is a single point on that structure. A barrier is the distance from the Fermi level to the film's band edge, extrapolated to its outermost cations along the straight line of the electrostatic potential at its middle's atoms, whose slope is the field. In a polar (001) fluorite that line is fitted with a tail from each face, which falls to 31% a plane, so its field is the one that the middle would have without the faces' distortions. r²SCAN+rVV10's edges are those of a crystal that repeats the film's middle, on a Γ-centred mesh and without spin–orbit coupling. Each other method's edges are those, moved by its difference from r²SCAN+rVV10 in the bulk. r²SCAN+rVV10, PBEsol, LDA and RPBE, whose gaps are too small, are each self-consistent in the whole stack, as is TASK, whose gap is wider. The values with HSE06's edges keep r²SCAN+rVV10's potential and Fermi level in the stack. The polarisation is the Berry phase of the crystal that repeats the middle, and the displacement field adds the electrons' response to the film's field, by PBEsol's optical permittivity. A layer's offset is null where it lacks a fifth or more of the bulk's anions. A contact is a pair within 1.2 times the sum of its covalent radii, and isn't a bond where anions lie between two metals.", "known_errors": "These ideal interfaces miss our marks against measured ones, which are rough, oxidised and full of defects. Our 52 barriers with HSE06's edges are a mean of 0.6 eV (28%) off, counting three that we couldn't calculate as wholly wrong, and their changes between electrodes 0.47 eV (94%), with 71% of signs right. In GaN the Fermi level always came out too near the valence band, by up to 1.2 eV. In our own tests, HSE06 in the whole stack differed from its edges alone by a mean of 0.15 eV, and by up to 0.7 (25%). An electrode twice as thick moved two stacks' barriers by up to 0.07 eV (3%), and Quantum ESPRESSO matched VASP's PBEsol barriers to a mean of 0.01 eV (under 1%). These energies have no measured values to be checked against. Faces of nearly the same energy can have very different barriers, and the search can miss a lower one. Between HfO₂, Hf₀.₅Zr₀.₅O₂ and ZrO₂ on one electrode, beyond the usual shift between those films, 30% of the barriers differed by over 0.25 eV (14% of their mean), and the worst by 2.5 eV, which can reverse the change on switching. So such a difference may come from the face that was found, and not from the film or electrode.", "numerical_checks": "The relaxation took 6 DFT points, and left a largest force of 0.020 eV/Å. A single point with spin ended with no moment over 0.05 µB. A finer k-mesh moves PBEsol's barriers by up to 0.015 eV (0.4% of its gap), and the voltage across the film from -0.010 to -0.005 V.", "the_film's_bulk": {"lattice": "held at the film's in the plane", "atoms_in_its_cell": 12, "that_cell's_r²SCAN+rVV10_edges_A": [5.221, 5.012, 5.23], "angles_deg": [98.7, 90.0, 90.0], "gaps_eV": {"r²SCAN+rVV10": 4.65, "PBEsol": 4.08, "LDA": 4.0, "RPBE": 4.26, "TASK": 5.51, "HSE06": 5.78}, "the_polar_phase's_r²SCAN+rVV10_polarisation_across_the_film_uC_per_cm2": 54.8, "its_PBEsol_optical_permittivity": 5.0}, "the_electrodes": {"crystal": "rock-salt TiN", "face": "Ti-ended TiN(111)", "r²SCAN+rVV10_bulk_a_b_c_A": [4.222, 4.222, 4.222], "principal_strains_to_fit_the_film_percent": [1.0, 0.7], "atomic_planes": 7, "atoms_in_its_first_plane": {"Ti": 10}}, "against_the_polar_film": {"about": "Both capacitors have the same atoms and the polar bulk's lattice in the plane, and each has its own lowest interfaces.", "this_film": "It stays monoclinic.", "the_polar_film": "It stays polar, with 101% of the bulk's polarisation across its middle.", "energy_over_the_polar_capacitor_meV_per_formula_unit": {"r²SCAN+rVV10": 3.0, "PBEsol": -15.0, "LDA": -3.0, "RPBE": -52.0, "the_methods_agree_in_sign": "no", "PBEsol_on_a_finer_k-mesh": -14.0, "r²SCAN+rVV10_with_spin": 5.0}, "the_same_for_the_bulk_crystals_in_that_plane_meV_per_formula_unit": {"r²SCAN+rVV10": -40.0, "PBEsol": -53.0, "LDA": -45.0, "RPBE": -77.0}, "what_the_two_interfaces_and_the_field_add_to_that_difference_J_per_m2": {"r²SCAN+rVV10": 0.42, "PBEsol": 0.37, "LDA": 0.42, "RPBE": 0.24}}, "the_film": {"outcome": "It stays monoclinic.", "between_the_outermost_cation_planes_A": 18.16, "barriers_at_the_bottom_and_top_eV": {"HSE06's edges on r²SCAN+rVV10's line-up": {"for_electrons": [0.97, 0.98], "for_holes": [4.73, 4.72]}, "r²SCAN+rVV10": {"for_electrons": [0.57, 0.59], "for_holes": [4.0, 3.99]}, "PBEsol": {"for_electrons": [0.42, 0.41], "for_holes": [3.58, 3.59]}, "LDA": {"for_electrons": [0.38, 0.36], "for_holes": [3.55, 3.56]}, "RPBE": {"for_electrons": [0.51, 0.51], "for_holes": [3.67, 3.67]}, "TASK": {"for_electrons": [0.87, 0.91], "for_holes": [4.57, 4.53]}, "PBEsol_on_a_finer_k-mesh": {"for_electrons": [0.41, 0.4], "for_holes": [3.59, 3.6]}}, "upward_field_in_the_film_MV_per_cm": {"r²SCAN+rVV10": 0.1, "PBEsol": -0.1, "LDA": -0.1, "RPBE": 0.0, "TASK": 0.2}, "r²SCAN+rVV10_in_the_middle": {"upward_polarisation_of_its_structure_at_no_field_uC_per_cm2": -0.8, "upward_displacement_field_uC_per_cm2": -0.8, "strain_across_the_film_percent": 0.7}, "r²SCAN+rVV10_cation_planes_from_the_bottom": {"height_A": [0.0, 2.55, 5.17, 7.79, 10.39, 12.99, 15.59, 18.16], "cations'_offset_above_their_layer's_anions_A": [null, 0.0, 0.0, 0.0, 0.0, 0.0, 0.0, null], "that_offset_in_the_bulk_A": [0.0, 0.0, 0.0, 0.0, 0.0, 0.0, 0.0, 0.0], "states_at_the_Fermi_level_per_eV_and_cation": [0.19, 0.011, 0.00078, 5.6e-05, 3.3e-05, 0.00039, 0.0053, 0.11], "nearest_phase_of_each_pair_of_neighbouring_layers": ["monoclinic, but distorted", "monoclinic", "monoclinic", "monoclinic", "monoclinic", "monoclinic", "monoclinic"], "cations'_mean_Bader_charge_e": [1.91, 2.64, 2.64, 2.64, 2.64, 2.64, 2.64, 2.04]}, "r²SCAN+rVV10_interfaces": {"bottom": {"outermost_cations_to_the_electrode's_first_plane_A": 2.69, "that_plane's_buckling_A": 0.24, "outermost_non-metals'_heights_beyond_those_cations_A": {"O": [1.07, 1.34, 1.45, 1.47, 1.5, 1.68]}, "contacts_from_the_film_to_the_electrode": [{"pair": "O–Ti", "per_nm2": 22.9, "shortest_and_mean_A": [2.01, 2.16]}, {"pair": "Hf–Ti", "per_nm2": 25.5, "shortest_and_mean_A": [2.86, 3.31]}], "the_film_is_reconstructed_here": "Its outermost cations lie up to 1.0 Å from the bulk's sites, and its atoms under the outermost cations lie up to 0.8 Å from the bulk's sites.", "Bader_charge_of_the_electrode's_nearer_half_e_per_nm2": 6.26, "outermost_non-metals'_mean_Bader_charges_e": {"O": -1.39}, "search": "PET-MAD relaxed 192 structures, and DFT tried 4. In J/m² over the chosen one they had 0.00, 0.00, 0.01, 0.07 in r²SCAN+rVV10, roughly, and -0.03, 0.00, 0.07, 0.11 on PET-MAD."}, "top": {"outermost_cations_to_the_electrode's_first_plane_A": 2.63, "that_plane's_buckling_A": 0.31, "outermost_non-metals'_heights_beyond_those_cations_A": {"O": [0.31, 1.16, 1.18, 1.2, 1.3, 1.31]}, "contacts_from_the_film_to_the_electrode": [{"pair": "O–Ti", "per_nm2": 20.4, "shortest_and_mean_A": [2.07, 2.23]}, {"pair": "Hf–Ti", "per_nm2": 25.5, "shortest_and_mean_A": [2.75, 3.27]}], "Bader_charge_of_the_electrode's_nearer_half_e_per_nm2": 5.35, "outermost_non-metals'_mean_Bader_charges_e": {"O": -1.38}, "search": "PET-MAD relaxed 192 structures, and DFT tried 4. In J/m² over the chosen one they had 0.06, 0.00, 0.14, 0.07 in r²SCAN+rVV10, roughly, and -0.08, 0.00, 0.01, 0.02 on PET-MAD."}}, "r²SCAN+rVV10_structure": {"formula": "O96Hf48Ti40N30", "cell_A": [[5.221, 0.0, 0.0], [0.0, 15.035, 0.0], [-0.229, 4.273, 30.64]], "only_these_atoms_are_printed": "those from 0.7 Å inside the outermost cations' planes to 3.7 Å outside", "atoms_x_y_z_A": "Ti 0.86 14.26 -2.82; Ti 3.54 12.86 -2.76; Ti 3.51 0.73 -2.75; Ti 0.87 5.30 -2.72; Ti 3.51 6.78 -2.70; Ti 0.79 8.29 -2.66; Ti 3.48 9.81 -2.65; Ti 3.55 3.72 -2.60; Ti 0.84 11.29 -2.59; Ti 0.94 2.20 -2.58; O 1.80 12.86 -1.68; O 4.39 5.43 -1.50; O 4.34 14.23 -1.47; O 1.78 6.75 -1.45; O 4.17 11.44 -1.34; O 4.21 8.37 -1.07; Hf 0.19 0.36 -0.18; Hf 0.09 10.02 -0.14; Hf 2.63 2.36 -0.06; Hf 4.96 4.35 0.07; Hf 2.58 12.28 0.09; Hf 2.76 7.34 0.22; O 1.57 14.04 0.51; O 1.59 8.92 0.60; O 1.63 3.97 0.64; O 3.62 0.78 17.67; O 3.59 10.78 17.68; O 3.32 5.59 17.71; Hf 2.55 2.54 17.95; Hf 2.31 12.36 18.04; Hf 2.46 7.37 18.08; Hf 5.10 4.76 18.20; Hf 4.90 14.42 18.35; Hf 4.94 9.47 18.35; O 0.66 6.55 18.47; O 1.30 11.11 19.33; O 3.98 12.82 19.34; O 4.00 3.30 19.36; O 1.47 13.94 19.46; O 1.48 1.77 19.48; Ti 0.65 6.55 20.60; Ti 3.24 4.93 20.71; Ti 0.59 3.40 20.72; Ti 0.61 12.55 20.80; Ti 3.30 8.10 20.81; Ti 3.25 11.08 20.82; Ti 3.22 1.96 20.83; Ti 0.69 0.46 20.87; Ti 3.23 14.04 20.88; Ti 0.70 9.65 20.91; N 4.14 6.53 21.83; N 1.49 5.03 21.84"}}, "run_times": ["r²SCAN+rVV10 relaxation of the film's bulk crystal in VASP, 2 runs (12 atoms): 678 to 857 s each on 32 vCPUs (AMD EPYC).", "r²SCAN+rVV10, PBEsol, LDA, RPBE, TASK band edges of the film's bulk crystal in VASP, 2 runs (12 atoms): 100 to 106 s each on 32 vCPUs (AMD EPYC).", "HSE06 band edges of the film's bulk crystal in VASP, 2 runs (12 atoms): 1,671 to 2,133 s each on 32 vCPUs (AMD EPYC).", "r²SCAN+rVV10 Berry phases and PBEsol optical permittivity of the film's bulk crystal in VASP (12 atoms): 1,045 s on 32 vCPUs (AMD EPYC).", "r²SCAN+rVV10 relaxation of an electrode's bulk crystal in VASP (8 atoms): 752 s on 16 vCPUs (AMD EPYC).", "search for an interface's structure with the learned potential PET-MAD, 4 runs (142 atoms): 451 to 807 s each on 32 vCPUs (AMD EPYC, Intel Xeon).", "first relaxation of a capacitor with the learned potential PET-MAD, 16 runs (178 to 214 atoms): 17 to 34 s each on 8 vCPUs (AMD EPYC, Intel Xeon).", "r²SCAN+rVV10 relaxation of a capacitor in VASP, with steps from PET-MAD, 17 runs (178 to 214 atoms): 2,420 to 13,438 s each on 32 vCPUs (AMD EPYC, Intel Xeon).", "r²SCAN+rVV10 single point of a capacitor in VASP, with Bader charges by critic2, 2 runs (214 atoms): 3,040 to 5,623 s each on 32 vCPUs (AMD EPYC).", "PBEsol, LDA, RPBE single points of a capacitor in VASP, 2 runs (214 atoms): 5,550 to 8,331 s each on 32 vCPUs (AMD EPYC).", "PBEsol single point of a capacitor in VASP, 2 runs (214 atoms): 2,608 to 3,246 s each on 32 vCPUs (Intel Xeon).", "r²SCAN+rVV10 single point of a capacitor with spin in VASP, 2 runs (214 atoms): 5,822 to 7,418 s each on 32 vCPUs (AMD EPYC).", "TASK single point of a capacitor in VASP, 2 runs (214 atoms): 2,669 to 3,429 s each on 32 vCPUs (AMD EPYC).", "r²SCAN+rVV10 band edges and Berry phase of a crystal that repeats the film's middle in VASP, 2 runs (12 atoms): 70 to 79 s each on 32 vCPUs (AMD EPYC)."]}